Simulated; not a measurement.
{"material": "Fd-3m MgAl₂O₄(110) on P2₁/c LaTaO₄(100)", "family": "junctions of semiconductors and insulators", "design": {"substrate": "LaTaO4", "film": "MgAl2O4", "fit": 1}, "method": "One abrupt interface between two stoichiometric slabs in vacuum, at 0 K, with the film strained to the substrate. Indices are on the axes of each space group's standard setting. Each crystal was relaxed beforehand in r²SCAN+rVV10 in VASP. The learned potential PET-MAD ranked its faces and endings, and with D3 chose the arrangement, and but for magnetic metals and some other magnets set the film's thinning and inner displacements and each slab's far face, which DFT holds as they are. r²SCAN+rVV10 in our DFT code (PAW, 480 eV, dipole correction) relaxed up to 6 Å on each side of the interface, and the same atoms of each slab alone, for up to three pairs of endings. The values are those of the pair with the highest work of separation less the cost of its two cuts, which is the potential's less what the bare slabs gain in DFT. Band edges are those of the unstrained bulk crystals in HSE06, plus any spin–orbit shift from r²SCAN in VASP, lined up by the atoms' potentials in each slab's middle, and followed to the interface along any field there.", "check_against_measurements": {"summary": "The valence offsets were compared with published measurements on 103 pairs, whatever face was measured, and the conduction offsets on 40, many of them derived from measured gaps. They were 0.91 and 0.93 eV off (root mean square). Half of the valence offsets were within 0.38 eV, but 19 missed by over 1 eV, and the worst by 3.9 eV. Sorted afterwards, those with a face that is said to be made neutral by a partly filled plane, or with a warning of a field, did no better than predicting no change, and those with a gap of over 6 eV were about 1.2 eV off. The work and the dipole are unchecked. About a fifth of the library was added after this comparison: most of its magnets, ordered alloys and semimetals, every crystal of over 24 atoms, and those with Pr, Nd or a noble gas.", "properties": {"valence offset": {"bar": "missed, with a mean error in a change of 0.92 eV, against a bar of 0.35 and 1.76 for predicting no change", "least_change_taken_as_resolved": "0.95 eV"}, "conduction offset": {"bar": "missed, with a mean error in a change of 0.70 eV, against a bar of 0.35 and 1.42 for predicting no change", "least_change_taken_as_resolved": "0.95 eV"}}}, "known_limit": "Our DFT code often warns that a k-mesh, which is shifted off Γ, lacks the crystal's symmetry. For 107 bulk crystals with that warning, the HSE06 gaps were within 0.1 eV of VASP's. Its effect on the slabs is untested.", "warnings": ["Nothing tests how far the two crystals would react in time, or whether this interface could be grown. Other faces, endings or oxygen contents can give very different values."], "caution": "Some of these results are doubtful; see the notes after them.", "substrate": {"formula": "LaTaO4", "space_group": "P2_1/c", "lattice_lengths_A": [7.617, 5.561, 7.799], "face": "(100)", "cells_in_the_ending": 1, "outer_planes_before_relaxing": "La₂O₂, O₂ at 0.3 Å, Ta₂O₂ at 1.6 Å, O₂ at 2.5 Å", "on_the_relaxed_bare_face": "each element's outermost atom lies at a depth of 0.0 Å for O, 0.6 Å for La and 1.4 Å for Ta", "hse06_gap_eV": 5.0, "r2scan_rvv10_gap_without_spin_orbit_coupling_eV": 3.98, "spin_orbit_coupling_included": true, "bare_ionisation_energy_eV": 7.08, "bare_electron_affinity_eV": 2.08}, "film": {"formula": "MgAl2O4", "space_group": "Fd-3m", "lattice_lengths_A": [8.062, 8.062, 8.062], "face": "(110)", "cells_in_the_ending": 1, "outer_planes_before_relaxing": "AlO, O at 0.3 Å, Mg₂Al₂O₄ at 1.6 Å, Al₂O₂ at 2.9 Å (the cut goes through a plane of Al₂O₂, and leaves it partly filled, with AlO)", "on_the_relaxed_bare_face": "each element's outermost atom lies at a depth of 0.0 Å for O, 0.4 Å for Al and 1.2 Å for Mg", "note": "The lattice lengths are the unstrained crystal's, and the bare levels the strained film's.", "hse06_gap_eV": 7.27, "r2scan_rvv10_gap_without_spin_orbit_coupling_eV": 6.22, "spin_orbit_coupling_included": false, "bare_ionisation_energy_eV": 8.13, "bare_electron_affinity_eV": 0.86}, "fit": "1 cell of MgAl₂O₄(110) on 1 of LaTaO₄(100), with [1-10] along [010], in 43.4 Å² and 170 atoms; the film is strained by −2.4% and −3.3% in the plane and +2.0% along its normal", "values": {"valence_offset_eV": -0.22, "conduction_offset_eV": 2.06, "work_of_separation_J_per_m2": 1.54, "shortest_distance_across_A": 1.8, "interface_dipole_eV": 0.84, "alignment": "straddling (type I), with the lower conduction edge in LaTaO₄ and the higher valence edge in LaTaO₄"}, "standard_errors": {}, "definitions": {"valence_offset_eV": "The film's valence edge less the substrate's.", "conduction_offset_eV": "The film's conduction edge less the substrate's.", "work_of_separation_J_per_m2": "The energy to part the interface into two relaxed slabs, with the film still strained.", "shortest_distance_across_A": "The shortest distance between an atom of the substrate and one of the film.", "interface_dipole_eV": "How far joining raises the film's levels against the substrate's, from where a common vacuum level puts them."}, "search": ["the learned potential PET-MAD, with D3's dispersion, relaxed 32 placings, and has a work of separation of 1.61 J/m² for this one", "LaTaO₄ ends, before relaxing and in one cell of its face, in La₂O₂, O₂ at 0.3 Å, Ta₂O₂ at 1.6 Å, O₂ at 2.5 Å", "MgAl₂O₄ ends, before relaxing and in one cell of its face, in AlO, O at 0.3 Å, Mg₂Al₂O₄ at 1.6 Å, Al₂O₂ at 2.9 Å (the cut goes through a plane of Al₂O₂, and leaves it partly filled, with AlO)"], "other_endings": [], "bonding": "shortest distance across 1.80 Å (Al–O, the film's atom first); contacts within 1.17 times their covalent radii and 0.7 Å of both atoms' shortest: Al–O 2.3 per nm² at 1.80 Å, O–La 4.6 per nm² at 2.34–2.49 Å", "structure": {"cell_A": [[5.561, 0.0, 0.0], [0.0, 7.799, 0.0], [0.0, 0.0, 56.0]], "symbols": "O O La La O O Ta Ta O O O O O O O O Ta Ta O O La La O O O O La La O O Ta Ta O O O O O O O O Ta Ta O O La La O O O O La La O O Ta Ta O O O O O O O O Ta Ta O O La La O O O Al O Mg Mg Al Al O O O O O O Al Al O O Mg Mg Al Al O O O O O O Al Al O O Mg Mg Al Al O O O O O O Al Al O O Mg Mg Al Al O O O O O O Al Al O O Mg Mg Al Al O O O O O O Al Al O O Mg Mg Al Al O O O O O O Al Al O O Mg Mg Al Al O O O O O Al O", "substrate_atoms": 72, "positions_from_the_learned_potential_A": [[0.04, 1.83, 6.75], [2.74, 5.72, 6.75], [4.11, 3.58, 7.36], [4.24, 7.48, 7.37], [2.84, 1.55, 7.06], [5.5, 5.45, 7.06], [1.31, 1.71, 8.18], [1.47, 5.61, 8.18], [0.97, 7.57, 8.27], [1.81, 3.67, 8.27], [3.23, 6.16, 9.2], [5.11, 2.25, 9.2], [2.34, 1.47, 9.91], [0.44, 5.38, 9.91], [4.64, 0.03, 10.8], [3.71, 3.93, 10.8], [4.27, 5.82, 10.82], [4.07, 1.92, 10.82], [2.84, 6.1, 12.08], [5.51, 2.2, 12.08], [1.51, 4.0, 12.13], [1.27, 0.1, 12.13], [5.47, 5.78, 12.42], [2.87, 1.88, 12.42], [0.09, 0.25, 14.17], [2.69, 4.15, 14.17], [4.05, 2.03, 14.46], [4.29, 5.93, 14.46], [2.73, 7.74, 14.51], [0.06, 3.84, 14.51], [1.3, 0.18, 15.78], [1.48, 4.08, 15.78], [0.92, 6.01, 15.78], [1.86, 2.11, 15.78], [3.25, 4.61, 16.63], [5.09, 0.71, 16.63], [2.31, 7.71, 17.43], [0.47, 3.81, 17.43], [4.64, 6.32, 18.28], [3.7, 2.42, 18.28], [4.26, 4.35, 18.28], [4.08, 0.45, 18.28], [2.84, 4.59, 19.55], [5.51, 0.69, 19.55], [1.51, 2.49, 19.59], [1.27, 6.39, 19.59], [5.47, 4.27, 19.89], [2.87, 0.37, 19.89], [0.09, 6.54, 21.64], [2.69, 2.64, 21.64], [4.05, 0.52, 21.93], [4.29, 4.42, 21.93], [2.73, 6.23, 21.98], [0.06, 2.33, 21.98], [1.3, 6.49, 23.25], [1.47, 2.6, 23.24], [0.95, 4.49, 23.23], [1.84, 0.61, 23.28], [3.23, 3.0, 24.17], [5.13, 6.91, 24.13], [2.34, 6.18, 24.84], [0.47, 2.35, 24.9], [4.6, 4.68, 25.79], [3.85, 0.8, 25.78], [4.23, 2.74, 25.84], [4.13, 6.61, 25.88], [2.77, 2.91, 27.03], [0.07, 6.8, 26.99], [1.53, 0.77, 26.64], [1.32, 4.8, 26.78], [5.5, 2.59, 27.39], [2.88, 6.52, 27.29], [1.27, 1.1, 49.25], [0.58, 2.64, 48.9], [0.57, 4.43, 49.01], [0.51, 7.57, 48.0], [2.99, 1.44, 47.97], [4.72, 4.65, 47.75], [1.73, 4.7, 47.57], [1.75, 2.85, 47.52], [1.94, 6.43, 47.63], [4.57, 2.69, 48.07], [4.55, 6.43, 47.8], [0.35, 4.44, 46.37], [3.28, 4.65, 46.6], [3.3, 6.57, 46.43], [0.52, 2.62, 46.16], [0.47, 0.79, 46.19], [3.26, 0.62, 46.2], [3.28, 3.68, 44.91], [0.47, 5.57, 44.82], [1.88, 0.64, 44.88], [4.64, 0.66, 44.9], [4.48, 6.61, 44.89], [4.79, 2.54, 44.85], [2.04, 6.59, 44.86], [1.74, 2.55, 44.8], [3.26, 0.58, 43.6], [0.48, 0.75, 43.6], [0.48, 2.62, 43.42], [3.26, 6.51, 43.42], [3.26, 4.65, 43.25], [0.48, 4.48, 43.25], [0.48, 7.54, 41.97], [3.26, 1.59, 41.97], [4.65, 4.56, 41.97], [1.87, 4.57, 41.97], [1.72, 2.69, 41.97], [2.02, 6.44, 41.97], [4.8, 2.69, 41.97], [4.5, 6.44, 41.97], [0.48, 4.48, 40.69], [3.26, 4.65, 40.69], [3.26, 6.51, 40.51], [0.48, 2.62, 40.51], [0.48, 0.75, 40.34], [3.26, 0.58, 40.34], [3.26, 3.64, 39.06], [0.48, 5.49, 39.06], [1.87, 0.66, 39.06], [4.65, 0.67, 39.06], [4.5, 6.59, 39.06], [4.8, 2.54, 39.06], [2.02, 6.59, 39.06], [1.72, 2.54, 39.06], [3.26, 0.58, 37.78], [0.48, 0.75, 37.78], [0.48, 2.62, 37.61], [3.26, 6.51, 37.61], [3.26, 4.65, 37.43], [0.48, 4.48, 37.43], [0.48, 7.54, 36.15], [3.26, 1.59, 36.15], [4.65, 4.56, 36.15], [1.87, 4.57, 36.15], [1.72, 2.69, 36.15], [2.02, 6.44, 36.15], [4.8, 2.69, 36.15], [4.5, 6.44, 36.15], [0.48, 4.48, 34.87], [3.26, 4.65, 34.87], [3.26, 6.51, 34.7], [0.48, 2.62, 34.7], [0.48, 0.75, 34.52], [3.26, 0.58, 34.52], [3.26, 3.65, 33.23], [0.48, 5.57, 33.31], [1.88, 0.65, 33.24], [4.64, 0.66, 33.23], [4.49, 6.61, 33.24], [4.79, 2.53, 33.26], [2.05, 6.59, 33.26], [1.72, 2.54, 33.28], [3.26, 0.62, 31.93], [0.48, 0.76, 31.94], [0.47, 2.6, 31.89], [3.3, 6.57, 31.72], [3.31, 4.63, 31.55], [0.4, 4.45, 31.77], [0.55, 7.53, 30.21], [3.05, 1.5, 30.2], [4.76, 4.67, 30.44], [1.77, 4.67, 30.58], [1.75, 2.86, 30.51], [1.99, 6.39, 30.5], [4.7, 2.68, 30.24], [4.57, 6.43, 30.38], [0.57, 4.5, 29.13], [0.53, 2.61, 29.1], [1.38, 1.01, 28.96]], "relaxed_positions_A": [[0.04, 1.83, 6.75], [2.74, 5.72, 6.75], [4.11, 3.58, 7.36], [4.24, 7.48, 7.37], [2.84, 1.55, 7.06], [5.5, 5.45, 7.06], [1.31, 1.71, 8.18], [1.47, 5.61, 8.18], [0.97, 7.57, 8.27], [1.81, 3.67, 8.27], [3.23, 6.16, 9.2], [5.11, 2.25, 9.2], [2.34, 1.47, 9.91], [0.44, 5.38, 9.91], [4.64, 0.03, 10.8], [3.71, 3.93, 10.8], [4.27, 5.82, 10.82], [4.07, 1.92, 10.82], [2.84, 6.1, 12.08], [5.51, 2.2, 12.08], [1.51, 4.0, 12.13], [1.27, 0.1, 12.13], [5.47, 5.78, 12.42], [2.87, 1.88, 12.42], [0.09, 0.25, 14.17], [2.69, 4.15, 14.17], [4.05, 2.03, 14.46], [4.29, 5.93, 14.46], [2.73, 7.74, 14.51], [0.06, 3.84, 14.51], [1.3, 0.18, 15.78], [1.48, 4.08, 15.78], [0.92, 6.01, 15.78], [1.86, 2.11, 15.78], [3.25, 4.61, 16.63], [5.09, 0.71, 16.63], [2.31, 7.71, 17.43], [0.47, 3.81, 17.43], [4.64, 6.32, 18.28], [3.7, 2.42, 18.28], [4.26, 4.35, 18.28], [4.08, 0.45, 18.28], [2.84, 4.59, 19.55], [5.51, 0.69, 19.55], [1.51, 2.49, 19.59], [1.27, 6.39, 19.59], [5.47, 4.27, 19.89], [2.87, 0.37, 19.89], [0.09, 6.54, 21.64], [2.69, 2.64, 21.64], [4.05, 0.52, 21.93], [4.29, 4.42, 21.93], [2.73, 6.23, 21.98], [0.06, 2.33, 21.98], [1.29, 6.48, 23.24], [1.48, 2.59, 23.24], [0.94, 4.49, 23.24], [1.84, 0.61, 23.29], [3.24, 3.0, 24.17], [5.11, 6.91, 24.11], [2.34, 6.18, 24.85], [0.48, 2.36, 24.91], [4.61, 4.69, 25.78], [3.83, 0.8, 25.77], [4.24, 2.73, 25.85], [4.12, 6.61, 25.86], [2.78, 2.93, 27.03], [0.07, 6.81, 26.97], [1.53, 0.78, 26.64], [1.31, 4.8, 26.78], [5.5, 2.6, 27.4], [2.87, 6.53, 27.28], [1.28, 1.1, 49.28], [0.6, 2.63, 48.93], [0.58, 4.43, 49.04], [0.52, 7.57, 48.03], [3.0, 1.44, 48.0], [4.74, 4.64, 47.78], [1.74, 4.7, 47.6], [1.76, 2.84, 47.55], [1.96, 6.42, 47.66], [4.58, 2.69, 48.1], [4.56, 6.43, 47.83], [0.37, 4.44, 46.4], [3.29, 4.64, 46.63], [3.31, 6.57, 46.46], [0.54, 2.61, 46.19], [0.49, 0.78, 46.22], [3.27, 0.62, 46.23], [3.29, 3.67, 44.94], [0.48, 5.56, 44.85], [1.89, 0.64, 44.91], [4.65, 0.66, 44.93], [4.49, 6.6, 44.92], [4.8, 2.53, 44.88], [2.06, 6.58, 44.89], [1.76, 2.54, 44.83], [3.27, 0.57, 43.63], [0.49, 0.75, 43.63], [0.49, 2.61, 43.45], [3.27, 6.51, 43.45], [3.27, 4.65, 43.28], [0.49, 4.47, 43.28], [0.49, 7.53, 42.0], [3.27, 1.59, 42.0], [4.66, 4.56, 42.0], [1.88, 4.56, 42.0], [1.73, 2.69, 42.0], [2.04, 6.44, 42.0], [4.81, 2.69, 42.0], [4.51, 6.43, 42.0], [0.49, 4.47, 40.72], [3.27, 4.65, 40.72], [3.27, 6.51, 40.54], [0.49, 2.61, 40.54], [0.49, 0.75, 40.37], [3.27, 0.57, 40.37], [3.27, 3.63, 39.09], [0.49, 5.49, 39.09], [1.88, 0.66, 39.09], [4.66, 0.66, 39.09], [4.51, 6.59, 39.09], [4.82, 2.54, 39.09], [2.03, 6.58, 39.09], [1.73, 2.53, 39.09], [3.27, 0.57, 37.81], [0.49, 0.75, 37.81], [0.49, 2.61, 37.64], [3.27, 6.51, 37.64], [3.27, 4.65, 37.46], [0.49, 4.47, 37.46], [0.49, 7.53, 36.18], [3.27, 1.59, 36.18], [4.66, 4.56, 36.18], [1.88, 4.56, 36.18], [1.73, 2.69, 36.18], [2.04, 6.44, 36.18], [4.81, 2.69, 36.18], [4.51, 6.43, 36.18], [0.49, 4.47, 34.9], [3.27, 4.65, 34.9], [3.27, 6.51, 34.73], [0.49, 2.61, 34.73], [0.49, 0.75, 34.55], [3.27, 0.57, 34.55], [3.28, 3.65, 33.25], [0.49, 5.56, 33.34], [1.89, 0.65, 33.26], [4.66, 0.66, 33.26], [4.5, 6.6, 33.26], [4.8, 2.53, 33.28], [2.06, 6.59, 33.28], [1.73, 2.54, 33.3], [3.27, 0.62, 31.95], [0.49, 0.76, 31.95], [0.49, 2.59, 31.9], [3.31, 6.57, 31.74], [3.32, 4.62, 31.57], [0.42, 4.44, 31.78], [0.55, 7.53, 30.22], [3.06, 1.49, 30.21], [4.77, 4.66, 30.45], [1.78, 4.67, 30.6], [1.76, 2.85, 30.52], [1.99, 6.39, 30.52], [4.71, 2.68, 30.25], [4.58, 6.42, 30.39], [0.6, 4.49, 29.14], [0.54, 2.61, 29.1], [1.38, 1.01, 28.96]], "largest_force_eV_per_A": 0.079}, "notes_on_the_results": {"warnings": ["MgAl₂O₄'s bare levels, and so the dipole, are those of its partly filled plane, and may be far from a real surface's. So may the line-up, where the crystals hardly bond."]}, "run_times": ["structure search with the learned potential PET-MAD and D3 (170 atoms): 943 s on 16 vCPUs (AMD EPYC).", "r²SCAN+rVV10 potentials and edges of a bulk crystal in our DFT code, 2 runs (14 to 24 atoms): 4 to 8 s each on 16 vCPUs (AMD EPYC).", "HSE06 band edges of a bulk crystal in our DFT code (24 atoms): 14 s on 60 vCPUs (AMD EPYC).", "HSE06 band edges of a bulk crystal in our DFT code (14 atoms): 11 s on 16 vCPUs (Intel Xeon).", "r²SCAN+rVV10 relaxation of a slab in our DFT code, 3 runs (72 to 170 atoms): 126 to 549 s each on 16 vCPUs (Intel Xeon).", "r²SCAN+rVV10 single point of a slab in our DFT code, 3 runs (72 to 170 atoms): 36 to 258 s each on 16 vCPUs (AMD EPYC, Intel Xeon)."]}